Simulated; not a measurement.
{"reaction": "Rh(CH2CHCH2)(CO)2 + HI → RhH(CH2CHCH2)I(CO)2", "what": "Oxidative addition in the gas: the metal inserts into the I–H bond of HI.", "abbreviations": {"CH2CHCH2": "allyl"}, "about": "One reaction of two uncharged molecules in the gas. The first is a precursor for atomic layer or chemical vapour deposition, a fragment of one or the product of its earlier exchanges, and the other a co-reactant, etchant, by-product or radical that it may meet. Such reactions run where doses overlap, and are only analogues of those on a surface. The reaction was listed by rule, so the same pair may react faster in another way, and its molecules may never have been made. Each is taken as a monomer, though some, such as BH3 and many of Al's, dimerise. Formulas show which atoms are joined, and no multiple bonds.", "method": {"program": "PySCF 2.15.1, in Gaussian basis sets with density fitting. Elements beyond Kr have scalar-relativistic core potentials, and lighter ones no relativity.", "search": "The learned potential OrbMol-v2 searched each molecule's shapes, conformers and spins. It sought the path from random guesses with the bonds half made, and by drawing the free molecules together, and followed each saddle down on both sides. Isomers of one complex are taken to interconvert freely.", "structures": "The lowest few forms of each molecule and the lowest path's saddles were relaxed in ωB97X-D3(BJ), in def2-TZVP with def2-SVP on C and H. So were that path's intermediates, and the reactants' complex and the deepest one where the potential binds them by over 34 kJ/mol, in one whole spin. That functional also gave the harmonic vibrations (by finite differences), the dipoles, the Mayer bond orders and the Hirshfeld charges, whose free atoms are spherical, spin-restricted Hartree–Fock ones.", "energies": "Single points on those structures in def2-TZVPD, with no counterpoise correction. ωB97M-V is the main method, and each molecule has the spin that is lowest in it. Open shells are unrestricted, and so is a singlet saddle, pair's complex or molecule with a partly filled d shell, where ωB97X-D3(BJ) finds that lower. Those states were tested for stability only in that functional, from which the others start. The d⁰ molecules of Cr, Ru and Os were tested too, unless a doubt says otherwise, but are taken as open shells only where all four functionals prefer that by 8 kJ/mol or more, since exact exchange favours it. Other singlet molecules are restricted and untested. r²SCAN has no exact exchange, and usually puts barriers too low. Spin–orbit coupling is left out, but for the levels of free O, OH and halogen atoms, which are from separate first-order PBE0 runs in our DFT code.", "CCSD(T)": "On restricted Hartree–Fock orbitals with a frozen core, in def2-TZVPP, plus MP2's change on going to def2-QZVPP. It isn't extrapolated to a complete basis. Transition metals' outer s and p shells, and the d shells of Ga to Br and In to I, are correlated in these valence bases with no counterpoise correction, which overbinds their saddles and complexes (by up to 26 kJ/mol, or 39%, in a few tests in MP2).", "thermal_terms": "Ideal gases at 1 bar, of rigid rotors with unscaled harmonic vibrations, each in one conformer. The entropy of modes under about 100 cm⁻¹ is damped by Grimme's formula. All the methods share these terms.", "rates": "Transition-state theory from the free reactants over each saddle, with Eckart's tunnelling. That is in series with their meeting, as hard spheres 5 Å across, and with the products' parting, by detailed balance with such a meeting (or for a single product, with its falling apart at kT/h). They're forward rates, in the limit of high pressure, with any complex in a steady state. An error of 10 kJ/mol changes one eightfold at 300 °C. The shared entropies' error can be tenfold too, and isn't in the spread."}, "known_errors": ["Against measurements on small molecules, ωB97M-V missed three of our five marks. Its reaction enthalpies are off by 7 kJ/mol on average (8%) in 27 cases with no transition metal, which passed, and by 20 (24%) in 14 with one, which missed. Its 16 rates of abstraction are off threefold on average, which passed. Its 12 other rates are off twentyfold, and their changes between like cases by 106%, which missed. The worst are its only two of transition metals: Ti(NMe2)4 with NH3 is ten million times too slow, for no known reason, and Fe(CO)4 with H2, which changes spin, 20,000 times too fast. Its 20 activation energies are off by 7 kJ/mol (42%), which missed. In that order CCSD(T), which lacks that Ti case, is off by 6%, 16%, elevenfold, eightfold and 21%. Four more cases have no calculated rate. Nearly all the rates are of silanes and germanes, and none is of Mo, W, Ru, Rh or Ir, nor of an exchange between centres, a silylation, an addition to an oxo or a transfer of O.", "In 47 random cases with a rate, most of them small, a separate search from other random starts gave one over ten times higher in 1 (2%), by 300,000 times, and over ten times lower in 2.", "DFT refines only the potential's lowest saddle for a stage, unless that fails. "], "molecules": {"Rh(CH2CHCH2)(CO)2": {"spin": "singlet", "charges_e": ["Rh +0.16"], "dipole_D": 2.03, "symmetry_number": 1}, "HI": {"spin": "singlet", "reacting_bonds": ["I–H 1.61 Å, order 0.99"], "charges_e": ["I -0.06"], "dipole_D": 0.51, "symmetry_number": 1}, "RhH(CH2CHCH2)I(CO)2": {"spin": "singlet", "reacting_bonds": ["Rh–I 2.73 Å, order 0.84", "Rh–H 1.56 Å, order 0.82"], "charges_e": ["Rh +0.30"], "dipole_D": 5.36, "symmetry_number": 1}}, "the_parted_bond_in_the_product": "I–H 4.28 Å, order 0.07", "reaction_enthalpy_at_298_K_kJ_mol": {"ωB97M-V": -63.6, "PW6B95-D3(BJ)": -53.4, "PBE0-D3(BJ)": -60.8, "r²SCAN-D4": -63.9, "CCSD(T)": -66.2, "range": "12.8 kJ/mol, 21% of their mean size", "signs": "agree"}, "of_which_zero_point_kJ_mol": 14.4, "reaction_entropy_at_298_K_J_mol_K": -158.1, "ωB97M-V_reaction_free_energy_at_1_bar_kJ_mol": {"100 °C": -4.4, "200 °C": 11.7, "300 °C": 27.7, "400 °C": 43.7}, "paths": [{"whole_spin": "singlet", "tries": 176, "path": "The lowest found. A lower one may exist.", "stages": [{"imaginary_mode_cm-1": "90i", "enthalpy_over_the_free_reactants_at_298_K_kJ_mol": {"ωB97M-V": -0.5, "PW6B95-D3(BJ)": -1.4, "PBE0-D3(BJ)": -12.5, "r²SCAN-D4": -20.6, "CCSD(T)": -14.3, "range": "20.1 kJ/mol, 204% of their mean size", "signs": "too near zero to tell"}, "of_which_zero_point_kJ_mol": 5.0, "entropy_at_298_K_J_mol_K": -154.0, "parting": ["I–H 1.86 Å, order 0.52"], "forming": ["Rh–I 2.84 Å, order 0.56", "Rh–H 1.67 Å, order 0.43"], "charge_on_the_first_reactants_atoms_e": 0.14, "structure_Å": "Rh 0.00 0.00 0.00; C 1.26 -1.32 1.32; H 1.75 -0.57 1.95; H 0.80 -2.17 1.84; C 1.62 -1.45 -0.03; H 1.36 -2.37 -0.57; C 2.00 -0.28 -0.75; H 2.17 -0.38 -1.83; H 2.59 0.48 -0.25; C -0.76 -0.01 -1.74; O -1.20 -0.06 -2.79; C -1.66 -0.19 1.00; O -2.62 -0.29 1.60; I 0.76 2.33 1.44; H 0.00 1.67 -0.13"}]}], "rates": {"°C": [100, 200, 300, 400], "log10_rate_constant_cm3_per_molecule_and_s": {"ωB97M-V": [-14.4, -14.3, -14.1, -14.0], "PW6B95-D3(BJ)": [-14.3, -14.2, -14.1, -14.0], "PBE0-D3(BJ)": [-12.7, -12.9, -13.0, -13.1], "r²SCAN-D4": [-11.6, -12.0, -12.3, -12.5], "CCSD(T)": [-12.5, -12.7, -12.9, -12.9], "range": [2.8, 2.3, 1.8, 1.5]}, "ωB97M-V_log10_chance_per_collision": [-4.8, -4.7, -4.6, -4.6], "ωB97M-V_limited_at_300_°C_by": "a saddle", "ωB97M-V_tunnelling_factor_at_the_highest_saddle": [1.0, 1.0, 1.0, 1.0]}, "doubts": ["A single product has to lose its energy in collisions, so at a reactor's low pressure the rate can be far lower, or the product may fall apart in another way.", "Some of these results are doubtful; see the notes after them."], "notes_on_the_results": {"doubts": ["On the potential the singlet saddle's descent towards the products stops in a strained form, about 20 kJ/mol over them. The way between the two wasn't sought, so the barrier may be higher.", "Its highest saddle lies below the free reactants in electronic energy, where transition-state theory overstates the rate. No barrier was sought on the way into the complex before it.", "The product's values are for its lowest isomer, whose new ligands are 174° apart. The path may end in a higher isomer that has them side by side, and no way between the two was sought."]}, "run_times": ["search over shapes, conformers and spins, with the learned potential OrbMol-v2, 3 runs (2 to 15 atoms): 7 to 77 s each on 4 vCPUs (AMD EPYC, Intel Xeon).", "ωB97X-D3(BJ) relaxations and vibrations, and single points in four functionals, in PySCF, 2 runs (13 to 15 atoms): 844 to 1,560 s each on 8 vCPUs (Intel Xeon).", "ωB97X-D3(BJ) relaxations and vibrations, and single points in four functionals, in PySCF (2 atoms): 11 s on 4 vCPUs (AMD EPYC).", "search for a reaction's path, with the learned potential OrbMol-v2, 2 runs (15 atoms): 434 to 762 s each on 16 vCPUs (AMD EPYC, Intel Xeon).", "ωB97X-D3(BJ) saddle search and vibrations, and single points in four functionals, in PySCF (15 atoms): 988 s on 8 vCPUs (AMD EPYC).", "CCSD(T) in a triple-zeta basis, and MP2 in that and a quadruple-zeta one, in PySCF, 2 runs (15 atoms): 5,202 to 6,747 s each on 32 vCPUs (AMD EPYC).", "CCSD(T) in a triple-zeta basis, and MP2 in that and a quadruple-zeta one, in PySCF (13 atoms): 2,794 s on 16 vCPUs (AMD EPYC).", "CCSD(T) in a triple-zeta basis, and MP2 in that and a quadruple-zeta one, in PySCF (2 atoms): 5 s on 4 vCPUs (AMD EPYC)."]}